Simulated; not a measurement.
{"formula": "FrNpSe3", "space_group": "Pm-3m", "property": "band gap", "method": {"name": "HSE06, without phonons or spin–orbit coupling", "program": "dft"}, "notes": ["HSE06 exaggerates a metal's splitting of the spins, and can make a half-metal of one that really has no such gap, or no moments.", "The calculation keeps the crystal's symmetry, so it could miss a gap that needs orbitals or charges to order, or atoms to pair.", "The remaining notes are on the crystal's structure and ground state.", "Nearly all the compounds of Fr from which the hull is built are copies of like elements' compounds, so a missing competing phase is likelier than usual.", "A partly filled 5f shell has several states in r²SCAN, and a calculation can end in one that is up to 0.1 eV per atom above the lowest, with another gap and another ranking of the magnetic orders.", "The ground state's moments on neptunium are the spins alone, without the orbital moments that spin–orbit coupling brings. The real moments on neptunium, and their order, may be quite different, or they may vanish.", "r²SCAN puts the filled 5f levels of neptunium too high and the empty ones too low, which can close a gap, and then makes its magnetic order unreliable.", "r²SCAN+rVV10 can give a metal moments that are too large, or that the real one lacks, and can choose the wrong order."], "caution": "Some of these results are doubtful; see the notes after them.", "structure": {"cell": {"a": 5.499}, "sites": [["Fr", "1a", 0, 0, 0], ["Np", "1b", 0.5, 0.5, 0.5], ["Se", "3c", 0, 0.5, 0.5]], "relaxed_in": "r²SCAN+rVV10", "starting_structure": "a guess, made by putting other elements into another crystal's structure, with its cell estimated from like compounds, by learned potentials and a fit to DFT's volumes"}, "values": {"band_gap_eV": 0.0, "gap_of_one_spin_eV": 3.0}, "ground_state": {"method": "r²SCAN+rVV10", "program": "dft", "energy_above_hull_meV_per_atom": 62, "band_gap_eV": 0.0, "band_gap_with_spin_orbit_eV": 0.0, "magnetic_order": "ferromagnetic"}, "notes_on_the_results": {"notes": ["It is a half-metal in HSE06: the minority spin has a gap of 3.00 eV, with the Fermi level about 0.2 eV above the gap's lower edge.", "HSE06's state is the lower of two that were found with the d or f orbitals filled differently, by 118 meV per atom.", "In r²SCAN+rVV10 it is a half-metal too.", "The remaining notes are on the crystal's structure and ground state.", "Spin–orbit coupling takes the ground state's density of states at the Fermi level from 0.28 to 0.52 per eV per atom. So large a change may come from a sharp peak, and is then unreliable."], "on_the_method": {"known_error": "In our tests HSE06 and r²SCAN disagreed on which magnets are half-metals, as on Co₂MnSi and Co₂FeSi, and we have no test of one spin's gap against measurement."}}, "run_times": {"this_property": ["HSE06 single point with band energies, 3 runs (5 atoms, 5×5×5 k-mesh, bands at 3 k-points, spin-polarised): 6.3 min to 2.1 h each on 16 vCPUs (Intel Xeon), summing to 2.4 h.", "PBEsol+U single point, 3 runs (5 atoms, 3×3×3 k-mesh, spin-polarised): 8 to 11 s each on 4 vCPUs (Intel Xeon), summing to 27 s.", "PBEsol+U search for the lowest filling of the orbitals (5 atoms, 3×3×3 k-mesh, spin-polarised, light settings): 53 s on 4 vCPUs (Intel Xeon).", "Together these used 39 vCPU-hours."]}}